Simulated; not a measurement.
{"formula": "Ca2AsBr", "space_group": "C2/c", "property": "effective masses", "method": {"name": "r²SCAN+rVV10 without spin–orbit coupling or phonons, as the bare bands' conductivity masses, averaged over each edge's carriers at 300 K", "program": "The DFT code and BoltzTraP2 26.3.1", "known_error": "In our tests against HSE06 with spin–orbit coupling, r²SCAN's mean masses were 8% off for the electrons of 12 semiconductors and 13% off for the holes of nine, which were mostly too light."}, "notes": ["A carrier's mass is the harmonic mean over directions.", "The distance to the next band is the least at one k-point, among the states within 0.1 eV of the edge.", "The remaining notes are on the crystal's structure and ground state.", "The gap in r²SCAN+rVV10 is typically 20 to 30% too narrow, by our tests."], "structure": {"cell": {"a": 8.496, "b": 16.811, "c": 7.428, "beta": 124.27}, "sites": [["Ca", "8f", 0.2055, 0.0632, 0.2176], ["Ca", "8f", 0.2331, 0.1882, 0.7175], ["As", "4e", 0, 0.194, 0.25], ["As", "4e", 0, 0.9316, 0.25], ["Br", "4e", 0, 0.4442, 0.25], ["Br", "4e", 0, 0.6801, 0.25]], "relaxed_in": "r²SCAN+rVV10", "starting_structure": "a guess, made by putting other elements into another crystal's structure, and relaxing or resizing it with learned potentials"}, "values": {"electron_mass_mₑ": 0.45, "electron_masses_by_direction_mₑ": {"along b": 0.44, "at 12° from c": 0.45, "at 12° from the normal to the bc plane": 0.47}, "electron_density_of_states_mass_mₑ": 1.0, "effective_density_of_conduction_states_at_300_K_per_cm3": 2.6e+19, "conduction_bottom_at": "Γ", "distance_to_the_next_conduction_band_eV": 0.0, "hole_mass_mₑ": 0.9, "hole_masses_by_direction_mₑ": {"at 5° from c": 0.46, "along b": 1.5, "at 5° from the normal to the bc plane": 2.0}, "hole_density_of_states_mass_mₑ": 0.98, "effective_density_of_valence_states_at_300_K_per_cm3": 2.4e+19, "valence_top_at": "Γ", "distance_to_the_next_valence_band_eV": 0.13}, "ground_state": {"method": "r²SCAN+rVV10", "program": "dft", "energy_above_hull_meV_per_atom": 0, "magnetic_order": "none"}, "run_times": {"this_property": ["r²SCAN+rVV10 single point with band energies, 6 runs (16 atoms, 3×3×3 k-mesh): from 9 s (bands at 40 k-points) to 41 s (bands at 320 k-points) on 16 vCPUs, summing to 2.5 min.", "BoltzTraP2, band interpolation and Boltzmann transport (16 atoms, 6 bands, 781 irreducible k-points): 19 s on 4 vCPUs (Intel Xeon).", "Together these used 41 vCPU-minutes."]}}